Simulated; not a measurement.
{"subject": "Diffusion of S in place of Si, with one Si vacancy, along the (112)[1-10] symmetric tilt boundary of MoSi2 (C11b)", "series": ["Vacancies, alone or with a guest, diffusing along the (112)[1-10] symmetric tilt boundary of MoSi2 (C11b), in which the moving element changes", "Diffusion of S in place of Si, with one Si vacancy, along grain boundaries of MoSi2 (C11b), in which the boundary changes"], "method": "Plane-wave PAW r²SCAN, at a cutoff of 450 eV, with no spin–orbit coupling, zero-point energy, tunnelling or entropy. The periodic cell has 168 sites and one defect, 9.1 Å from its images. Its size is fixed, as are the atoms at its second boundary, 14.1 Å away. The perfect crystal's cell has 81 sites, and meshes that are about as dense. A learned potential proposed the defect's forms and the hops between them, some of several atoms at once, within about 4.5 Å of the boundary. An optimiser of ours then relaxed on r²SCAN's forces the forms that might be lowest, and the forms and saddles of the lowest routes, aiming at 0.03 eV/Å, on 5 k-points and with a Gaussian smearing of 0.25 eV. Those runs had no spin. It passed by those of the host's hops that the potential, corrected by the case's DFT results, put about 0.3 eV or more under their route's top. For some lesser hop it found only a path that stays under the route's top, and no saddle. Hops in which atoms pass from site to site in a ring round the cell, or that take an antisite about half its width from the rest of the defect, were left out. Each relaxed hop was traced from end to end, in steps that move no atom by more than about 1 Å, so a short one may have no points but its ends and its top. No frequencies were calculated. Each energy is a single point on 24 k-points, with a search for lower electronic states, extrapolated from a smearing of 0.15 eV. There the program solves a few k-points and interpolates to the rest, and the search's trials take a coarser mesh. The other methods are such single points on r²SCAN's deciding structures, on 24 k-points, scaled to their own volume of MoSi2: PBEsol (300 eV, lengths × 0.9978) and RPBE (300 eV, lengths × 1.0101). Lengths, charges and moments are r²SCAN's. A route is a chain of hops that carries S on without end, at least partly along the named direction, and its migration barrier is its highest point over that defect's lowest form. A guest and its vacancy or extra atom travel together, within about half the cell's width, so routes on which they part are left out. Of the host's atoms only Si was sent from site to site, so forms and routes with antisites weren't sought, though any that turned up count. They could raise or lower the barrier. Each migration barrier counts from the lowest state in its own cell, so where the boundary binds the mover it can have a higher one than the crystal and still carry more.", "known_errors": "In random cases without a gap, a second search, twice as hard and on another potential, changed the easiest direction's value by 0.03 eV on average (2% of the mean value), and by over 0.1 eV in 4 of 32, and the other direction's by 0.02 eV on average (1% of the mean value), and by over 0.1 eV in 3 of 32. In tests, mostly of metals' grain boundaries, a new search in a cell of about twice the area changed the easiest direction's value by 0.15 eV on average (8% of the mean value), and by over 0.1 eV in 7 of 12, and the other direction's by 0.13 eV on average (6% of the mean value), and by over 0.1 eV in 3 of 11. One ordered boundary or interface at 0 K isn't a real one, which is more disordered and has many routes. In MoSi2 and WSi2 a defect's energy can converge slowly with the cell's size. So a weak binding's sign may differ at a lower coverage. For Si sites at this twin the two cells' errors mostly cancel, so the perfect crystal's usual cell is kept. ", "lab_check": "Too few measurements could be compared to pass or fail our migration barriers in conducting compounds. The mean error of r²SCAN was 1.56 eV for 3 loosely measured activation energies of guests in films of TiN (205% of their size, with all of ours too high). Such measurements disagree widely, and a film may have open gaps between its grains.", "clean_boundary": {"method": "r²SCAN", "crystal": "C11b", "disorientation_deg": 60.05, "energy_J_m2": 1.623, "excess_volume_A": 0.39, "work_of_separation_J_m2": 3.45, "roomiest_hole_radius_A": 2.3, "roomiest_hole_radius_in_the_bulk_A": 1.73, "repeat_in_coincidence_cells": 1, "found_by": "A search of 1,605 trials on interatomic potentials, ranked by the learned PET-MAD, varied the grains' slide, the boundary's number of atoms and its repeat, at the crystal's composition. r²SCAN relaxed the lowest candidates, and this is the lowest of those that ended soundly, or the simplest that ties with it."}, "in_the_perfect_crystal": [{"defect": "S in place of Si, with one Si vacancy", "searched": {"PET-MAD": {"starts": 42, "forms": 12, "paths": 19}, "r²SCAN": {"forms": 3, "paths": 2, "further_tops_looked_at": 1}}, "forms": [{"form": "A", "S": {"neighbours_A": {"Mo": [2.46, 2.46, 2.47, 2.47]}, "next_atom_beyond_those_A": 2.86, "Voronoi_volume_A3": 15.5, "from_the_nearest_Si_site_A": 0.34, "Bader_charge_e": -0.9}, "emptiest_Si_site_before_it_was_emptied": {"neighbours_A": {"Si": [2.58, 2.63, 2.63, 2.63, 2.63, 3.2, 3.2, 3.2, 3.2], "Mo": [2.6, 2.6, 2.6, 2.6, 2.62]}, "next_atom_beyond_those_A": 4.11, "Voronoi_volume_A3": 13.4}, "nearest_atom_to_that_site_now_A": 2.23, "S_to_that_A": 2.23, "over_the_lowest_form_eV": {"r²SCAN": 0.0}}, {"form": "B", "S": {"neighbours_A": {"Mo": [2.45, 2.56, 2.56, 2.63, 2.71], "Si": [2.66, 2.67, 2.67, 2.82, 3.07, 3.07]}, "next_atom_beyond_those_A": 3.33, "Voronoi_volume_A3": 15.0, "from_the_nearest_Si_site_A": 0.15, "Bader_charge_e": -0.87}, "emptiest_Si_site_before_it_was_emptied": {"neighbours_A": {"Si": [2.58, 2.63, 2.63, 2.63, 2.63, 3.2, 3.2, 3.2, 3.2], "Mo": [2.6, 2.6, 2.6, 2.6, 2.62]}, "next_atom_beyond_those_A": 4.11, "Voronoi_volume_A3": 13.4}, "nearest_atom_to_that_site_now_A": 2.43, "S_to_that_A": 2.5, "over_the_lowest_form_eV": {"r²SCAN": 0.4}}, {"form": "C", "S": {"neighbours_A": {"Mo": [2.51, 2.51, 2.55, 2.55, 2.68], "Si": [2.6, 2.69, 2.69, 2.76, 2.76]}, "next_atom_beyond_those_A": 3.22, "Voronoi_volume_A3": 13.7, "from_the_nearest_Si_site_A": 0.09, "Bader_charge_e": -0.92}, "emptiest_Si_site_before_it_was_emptied": {"neighbours_A": {"Si": [2.58, 2.63, 2.63, 2.63, 2.63, 3.2, 3.2, 3.2, 3.2], "Mo": [2.6, 2.6, 2.6, 2.6, 2.62]}, "next_atom_beyond_those_A": 4.11, "Voronoi_volume_A3": 13.4}, "nearest_atom_to_that_site_now_A": 2.45, "S_to_that_A": 3.15, "over_the_lowest_form_eV": {"r²SCAN": 0.49}}], "main_hops": [{"hop": 1, "between_forms": ["B", "B"], "atoms_that_move_A": [["S", 2.37]], "S_at_the_top": {"neighbours_A": {"Mo": [2.32, 2.37, 2.62], "Si": [2.38, 2.49]}, "next_atom_beyond_those_A": 2.94, "Voronoi_volume_A3": 16.4, "Bader_charge_e": -0.92}, "top_over_its_two_ends_eV": {"r²SCAN": [0.71, 0.71]}, "top_over_the_lowest_form_eV": {"r²SCAN": 1.1}}, {"hop": 2, "between_forms": ["B", "C"], "atoms_that_move_A": [["Si", 2.46]], "Si_at_the_top": {"neighbours_A": {"Si": [2.36, 2.39], "Mo": [2.38, 2.39]}, "next_atom_beyond_those_A": 2.88, "Voronoi_volume_A3": 16.5, "Bader_charge_e": 0.03}, "top_over_its_two_ends_eV": {"r²SCAN": [0.75, 0.66]}, "top_over_the_lowest_form_eV": {"r²SCAN": 1.15}}], "lowest_route_in_any_direction": {"hops_in_a_repeat": 10, "repeat_A": 4.53, "highest_hop": 2, "migration_barrier_eV": {"r²SCAN": 1.15, "PBEsol": 1.12, "RPBE": 1.05}}}], "at_the_boundary": [{"defect": "S in place of Si, with one Si vacancy", "searched": {"PET-MAD": {"starts": 96, "forms": 91, "paths": 210}, "r²SCAN": {"forms": 23, "paths": 13, "further_tops_looked_at": 15}}, "forms": [{"form": "A", "S": {"height_A": 0.0, "neighbours_A": {"Si": [2.27], "Mo": [2.39, 2.39, 2.42, 2.42]}, "next_atom_beyond_those_A": 3.4, "Voronoi_volume_A3": 15.3, "from_the_nearest_Si_site_A": 1.44, "Bader_charge_e": -1.11}, "emptiest_Si_site_before_it_was_emptied": {"height_A": 1.13, "neighbours_A": {"Si": [2.26, 2.43, 2.61, 2.61, 2.98, 2.98], "Mo": [2.44, 2.56, 2.73, 2.73]}, "next_atom_beyond_those_A": 3.59, "Voronoi_volume_A3": 13.9}, "nearest_atom_to_that_site_now_A": 1.44, "S_to_that_A": 1.44, "host_atoms_well_off_their_sites": 2, "over_the_lowest_form_eV": {"r²SCAN": 0.0}}, {"form": "B", "S": {"height_A": 0.0, "neighbours_A": {"Si": [2.27], "Mo": [2.38, 2.39, 2.39, 2.4]}, "next_atom_beyond_those_A": 3.49, "Voronoi_volume_A3": 15.4, "from_the_nearest_Si_site_A": 1.61, "Bader_charge_e": -1.15}, "emptiest_Si_site_before_it_was_emptied": {"height_A": 1.13, "neighbours_A": {"Si": [2.26, 2.43, 2.61, 2.61, 2.98, 2.98], "Mo": [2.44, 2.56, 2.73, 2.73]}, "next_atom_beyond_those_A": 3.59, "Voronoi_volume_A3": 13.9}, "nearest_atom_to_that_site_now_A": 1.6, "S_to_that_A": 1.61, "host_atoms_well_off_their_sites": 1, "over_the_lowest_form_eV": {"r²SCAN": 0.04}}, {"form": "C", "S": {"height_A": 1.34, "neighbours_A": {"Mo": [2.54, 2.55, 2.66, 2.67, 2.7], "Si": [2.67, 2.75, 2.75, 2.82]}, "next_atom_beyond_those_A": 3.23, "Voronoi_volume_A3": 15.8, "from_the_nearest_Si_site_A": 0.08, "Bader_charge_e": -0.9}, "emptiest_Si_site_before_it_was_emptied": {"height_A": 1.13, "neighbours_A": {"Si": [2.26, 2.43, 2.61, 2.61, 2.98, 2.98], "Mo": [2.44, 2.56, 2.73, 2.73]}, "next_atom_beyond_those_A": 3.59, "Voronoi_volume_A3": 13.9}, "nearest_atom_to_that_site_now_A": 1.75, "S_to_that_A": 2.53, "over_the_lowest_form_eV": {"r²SCAN": 0.98}}, {"form": "D", "S": {"height_A": 0.1, "neighbours_A": {"Si": [2.26, 2.43], "Mo": [2.5, 2.58, 2.61, 2.76]}, "next_atom_beyond_those_A": 3.42, "Voronoi_volume_A3": 17.3, "from_the_nearest_Si_site_A": 1.84, "Bader_charge_e": -1.19}, "emptiest_Si_site_before_it_was_emptied": {"height_A": 1.34, "neighbours_A": {"Si": [2.59, 2.61, 2.61, 2.69, 2.73], "Mo": [2.59, 2.64, 2.64, 2.66, 2.75]}, "next_atom_beyond_those_A": 3.39, "Voronoi_volume_A3": 14.5}, "nearest_atom_to_that_site_now_A": 1.84, "S_to_that_A": 1.84, "host_atoms_well_off_their_sites": 1, "over_the_lowest_form_eV": {"r²SCAN": 1.21}}, {"form": "E", "S": {"height_A": 2.74, "neighbours_A": {"Mo": [2.47, 2.48, 2.5, 2.68, 2.72], "Si": [2.69, 2.71, 2.76, 2.78, 2.87, 3.04, 3.07]}, "next_atom_beyond_those_A": 3.19, "Voronoi_volume_A3": 13.9, "from_the_nearest_Si_site_A": 0.1, "Bader_charge_e": -0.88}, "emptiest_Si_site_before_it_was_emptied": {"height_A": 1.13, "neighbours_A": {"Si": [2.26, 2.43, 2.61, 2.61, 2.98, 2.98], "Mo": [2.44, 2.56, 2.73, 2.73]}, "next_atom_beyond_those_A": 3.59, "Voronoi_volume_A3": 13.9}, "nearest_atom_to_that_site_now_A": 1.72, "S_to_that_A": 4.36, "over_the_lowest_form_eV": {"r²SCAN": 1.35}}, {"form": "F", "S": {"height_A": 1.05, "neighbours_A": {"Si": [2.15, 2.54, 2.77], "Mo": [2.4, 2.49, 2.58]}, "next_atom_beyond_those_A": 3.1, "Voronoi_volume_A3": 16.3, "from_the_nearest_Si_site_A": 0.62, "Bader_charge_e": -1.23}, "emptiest_Si_site_before_it_was_emptied": {"height_A": 1.34, "neighbours_A": {"Si": [2.59, 2.61, 2.61, 2.69, 2.73], "Mo": [2.59, 2.64, 2.64, 2.66, 2.75]}, "next_atom_beyond_those_A": 3.39, "Voronoi_volume_A3": 14.5}, "nearest_atom_to_that_site_now_A": 2.03, "S_to_that_A": 2.03, "over_the_lowest_form_eV": {"r²SCAN": 1.73}}, {"form": "G", "S": {"height_A": 1.08, "neighbours_A": {"Si": [2.17, 2.45, 2.52], "Mo": [2.39, 2.5, 2.57]}, "next_atom_beyond_those_A": 2.97, "Voronoi_volume_A3": 14.6, "from_the_nearest_Si_site_A": 0.33, "Bader_charge_e": -1.28}, "emptiest_Si_site_before_it_was_emptied": {"height_A": 2.75, "neighbours_A": {"Si": [2.59, 2.65, 2.65, 2.67, 2.73, 2.98, 2.98, 3.23, 3.23], "Mo": [2.59, 2.59, 2.63, 2.63, 2.75]}, "next_atom_beyond_those_A": 4.11, "Voronoi_volume_A3": 13.7}, "nearest_atom_to_that_site_now_A": 2.5, "S_to_that_A": 2.75, "over_the_lowest_form_eV": {"r²SCAN": 2.09}}, {"form": "H", "S": {"height_A": 1.13, "neighbours_A": {"Mo": [2.42, 2.61, 2.61, 2.63, 3.01], "Si": [2.7, 2.8, 2.8, 3.0]}, "next_atom_beyond_those_A": 3.23, "Voronoi_volume_A3": 16.6, "from_the_nearest_Si_site_A": 0.23, "Bader_charge_e": -0.87}, "emptiest_Si_site_before_it_was_emptied": {"height_A": 1.34, "neighbours_A": {"Si": [2.59, 2.61, 2.61, 2.69, 2.73], "Mo": [2.59, 2.64, 2.64, 2.66, 2.75]}, "next_atom_beyond_those_A": 3.39, "Voronoi_volume_A3": 14.5}, "nearest_atom_to_that_site_now_A": 2.19, "S_to_that_A": 2.47, "over_the_lowest_form_eV": {"r²SCAN": 2.26}}, {"form": "I", "S": {"height_A": 2.05, "neighbours_A": {"Si": [2.2, 2.23], "Mo": [2.51, 2.58, 2.58, 2.63]}, "next_atom_beyond_those_A": 3.12, "Voronoi_volume_A3": 15.8, "from_the_nearest_Si_site_A": 1.56, "Bader_charge_e": -1.42}, "emptiest_Si_site_before_it_was_emptied": {"height_A": 2.75, "neighbours_A": {"Si": [2.59, 2.65, 2.65, 2.67, 2.73, 2.98, 2.98, 3.23, 3.23], "Mo": [2.59, 2.59, 2.63, 2.63, 2.75]}, "next_atom_beyond_those_A": 4.11, "Voronoi_volume_A3": 13.7}, "nearest_atom_to_that_site_now_A": 1.59, "S_to_that_A": 1.59, "over_the_lowest_form_eV": {"r²SCAN": 2.27}}, {"form": "J", "S": {"height_A": 2.8, "neighbours_A": {"Mo": [2.47, 2.47, 2.5, 2.63, 2.82], "Si": [2.65, 2.67, 2.84, 2.85, 2.87, 3.12, 3.12, 3.2, 3.2]}, "next_atom_beyond_those_A": 4.08, "Voronoi_volume_A3": 14.1, "from_the_nearest_Si_site_A": 0.11, "Bader_charge_e": -0.87}, "emptiest_Si_site_before_it_was_emptied": {"height_A": 2.75, "neighbours_A": {"Si": [2.59, 2.65, 2.65, 2.67, 2.73, 2.98, 2.98, 3.23, 3.23], "Mo": [2.59, 2.59, 2.63, 2.63, 2.75]}, "next_atom_beyond_those_A": 4.11, "Voronoi_volume_A3": 13.7}, "nearest_atom_to_that_site_now_A": 2.43, "S_to_that_A": 4.53, "over_the_lowest_form_eV": {"r²SCAN": 2.55}}], "main_hops": [{"hop": 1, "between_forms": ["F", "D"], "atoms_that_move_A": [["S", 1.48], ["Si", 1.3]], "S_at_the_top": {"height_A": 0.88, "neighbours_A": {"Si": [2.18], "Mo": [2.34, 2.4]}, "next_atom_beyond_those_A": 2.77, "Voronoi_volume_A3": 17.2, "Bader_charge_e": -1.13}, "top_over_its_two_ends_eV": {"r²SCAN": [0.28, 0.8]}, "top_over_the_lowest_form_eV": {"r²SCAN": 2.01}}, {"hop": 2, "between_forms": ["H", "C"], "atoms_that_move_A": [["Si", 2.13], ["Si", 1.64]], "Si_at_the_top": {"height_A": 1.21, "neighbours_A": {"Si": [2.31, 2.37, 2.65, 2.89], "Mo": [2.49, 2.53, 2.56]}, "next_atom_beyond_those_A": 3.18, "Voronoi_volume_A3": 15.9, "Bader_charge_e": -0.17}, "top": "Its higher end, as no barrier was found between the two.", "top_over_its_two_ends_eV": {"r²SCAN": [0.0, 1.28]}, "top_over_the_lowest_form_eV": {"r²SCAN": 2.26}}, {"hop": 3, "between_forms": ["I", "G"], "atoms_that_move_A": [["S", 1.35]], "S_at_the_top": {"height_A": 1.57, "neighbours_A": {"Si": [2.23, 2.28, 2.6], "Mo": [2.42, 2.47, 2.53]}, "next_atom_beyond_those_A": 3.14, "Voronoi_volume_A3": 15.4, "Bader_charge_e": -1.37}, "top_over_its_two_ends_eV": {"r²SCAN": [0.18, 0.36]}, "top_over_the_lowest_form_eV": {"r²SCAN": 2.45}}, {"hop": 4, "between_forms": ["E", "J"], "atoms_that_move_A": [["Si", 2.4], ["Si", 2.39]], "Si_at_the_top": {"height_A": 1.94, "neighbours_A": {"Mo": [2.43, 2.45, 2.45, 2.47], "Si": [2.67]}, "next_atom_beyond_those_A": 3.2, "Voronoi_volume_A3": 17.2, "Bader_charge_e": -0.16}, "top_over_its_two_ends_eV": {"r²SCAN": [1.77, 0.57]}, "top_over_the_lowest_form_eV": {"r²SCAN": 3.12}}], "lowest_route_along_[1-10]": {"highest_hop": 2, "migration_barrier_eV": {"r²SCAN": 2.26, "PBEsol": 2.44, "RPBE": 2.12}}, "lowest_route_along_[11-1]": {"hops_in_a_repeat": 15, "repeat_A": {"[1-10]": 0.0, "[11-1]": 4.52}, "highest_hop": 4, "migration_barrier_eV": {"r²SCAN": 3.12, "PBEsol": 3.26, "RPBE": 2.94}}}], "result": {"in the perfect crystal": {"migration_barrier_eV": {"r²SCAN": 1.15, "PBEsol": 1.12, "RPBE": 1.05}}, "along [1-10]": {"migration_barrier_eV": {"r²SCAN": 2.26, "PBEsol": 2.44, "RPBE": 2.12}}, "along [11-1]": {"migration_barrier_eV": {"r²SCAN": 3.12, "PBEsol": 3.26, "RPBE": 2.94}}, "segregation_energy_eV_negative_if_bound": {"r²SCAN": -2.16, "PBEsol": -2.38, "RPBE": -2.09}, "easiest_top_over_the_lowest_state_in_the_perfect_crystal_eV": {"r²SCAN": 0.1, "PBEsol": 0.05, "RPBE": 0.03}, "easiest_direction_less_the_perfect_crystal_eV": {"r²SCAN": 1.11, "PBEsol": 1.32, "RPBE": 1.07}, "agreement": "The methods agree on the sign. In r²SCAN, PBEsol and RPBE the migration barrier is higher along the boundary. They span 0.25 eV, or 19% of the largest.", "with_the_segregation_energy_counted": {"about": "That difference plus the segregation energy is the change in the activation energy of the flux that this defect carries, while it's dilute and in equilibrium with the perfect crystal. A strongly bound one soon fills its sites, and then gains less. Another defect may carry more.", "easiest_direction_less_the_perfect_crystal_eV": {"r²SCAN": -1.05, "PBEsol": -1.07, "RPBE": -1.02}, "agreement": "The methods agree on the sign. In r²SCAN, PBEsol and RPBE that flux has a lower activation energy along the boundary. They span 0.05 eV, or 5% of the largest."}, "log10_rates": {"about": "The common logarithm of (kT/h) exp(−E/kT), per second, with that migration barrier as E. The prefactor is assumed, and entropies and correlation are left out, so it may be off by a few powers of ten. It's for a defect that is already there.", "at_100_C": {"easiest direction": {"r²SCAN": -17.6, "PBEsol": -20.1, "RPBE": -15.7, "spread": 4.4}, "perfect crystal": {"r²SCAN": -2.6, "PBEsol": -2.2, "RPBE": -1.3, "spread": 1.3}}, "at_400_C": {"easiest direction": {"r²SCAN": -3.8, "PBEsol": -5.1, "RPBE": -2.7, "spread": 2.4}, "perfect crystal": {"r²SCAN": 4.5, "PBEsol": 4.8, "RPBE": 5.3, "spread": 0.8}}}}, "structures": {"of": "S in place of Si, with one Si vacancy, at the boundary, relaxed in r²SCAN", "cell_A": [[9.056, 0.0, 0.0], [4.528, 9.0347, 0.0], [0.0, 0.0, 28.2001]], "boundary_at_z_A": 14.1, "symbols": "Mo Mo Mo Mo Si Si Si Si Si Si Si Si Si Si Si Si Si Si Si Si Mo Mo Mo Mo Mo Mo Mo Mo Mo Mo Mo Mo Mo Mo Mo Mo Mo Mo Mo Mo Mo Mo Mo Mo Mo Mo Mo Mo Mo Mo Mo Mo Mo Mo Mo Mo Mo Mo Mo Mo Mo Mo Mo Mo Mo Mo Mo Mo Mo Mo Mo Mo Si Si Si Si Si Si Si Si Si Si Si Si Si Si Si Si Si Si Si Si Si Si Si Si Si Si Si Si Si Si Si Si Si Si Si Si Si Si Si Si Si Si Si Si Si Si Si Si Si Si Si Si Si Si Si Si Si Si Si Si Si Si Si Si Si Si Si Si Si Si Si Si Si Si Si Si Si Si Si Si Si Si Si Si Si Si Si Si Si Si Si Si Si Si S", "lowest_form_A": [[1.13, 0.52, 0.0], [5.66, 0.52, 0.0], [5.66, 5.03, 0.0], [10.19, 5.03, 0.0], [3.4, 4.01, 1.13], [1.13, 2.73, 1.34], [1.13, 2.73, 26.86], [3.4, 4.01, 27.07], [7.92, 4.01, 1.13], [5.66, 2.73, 1.34], [5.66, 2.73, 26.86], [7.92, 4.01, 27.07], [7.92, 8.53, 1.13], [5.66, 7.25, 1.34], [5.66, 7.25, 26.86], [7.92, 8.53, 27.07], [12.45, 8.53, 1.13], [10.19, 7.25, 1.34], [10.19, 7.25, 26.86], [12.45, 8.53, 27.07], [3.4, 1.69, 2.22], [1.13, 2.82, 4.12], [3.39, 3.95, 6.12], [1.13, 0.56, 8.08], [3.38, 1.7, 10.06], [1.13, 2.83, 12.05], [3.51, 3.88, 14.1], [1.13, 2.83, 16.15], [3.38, 1.7, 18.14], [1.13, 0.56, 20.12], [3.39, 3.95, 22.08], [1.13, 2.82, 24.08], [3.4, 1.69, 25.98], [7.92, 1.69, 2.22], [5.66, 2.82, 4.11], [7.92, 3.95, 6.12], [5.66, 0.56, 8.05], [7.94, 1.7, 10.06], [5.66, 2.8, 11.91], [7.81, 3.88, 14.1], [5.66, 2.8, 16.29], [7.94, 1.7, 18.14], [5.66, 0.57, 20.15], [7.92, 3.95, 22.08], [5.66, 2.82, 24.09], [7.92, 1.69, 25.98], [7.92, 6.21, 2.22], [5.66, 7.34, 4.12], [7.92, 8.47, 6.12], [5.66, 5.08, 8.05], [7.92, 6.21, 10.05], [5.66, 7.3, 11.97], [8.07, 8.45, 14.1], [5.66, 7.3, 16.23], [7.92, 6.21, 18.15], [5.66, 5.08, 20.15], [7.92, 8.47, 22.08], [5.66, 7.34, 24.08], [7.92, 6.21, 25.98], [12.45, 6.21, 2.22], [10.19, 7.34, 4.12], [12.45, 8.47, 6.12], [10.19, 5.08, 8.08], [12.45, 6.21, 10.05], [10.19, 7.36, 11.92], [12.3, 8.45, 14.1], [10.19, 7.36, 16.28], [12.45, 6.21, 18.15], [10.19, 5.08, 20.12], [12.45, 8.47, 22.08], [10.19, 7.34, 24.08], [12.45, 6.21, 25.98], [1.13, 0.56, 2.77], [3.39, 3.96, 3.58], [3.39, 1.7, 4.77], [1.13, 0.55, 5.47], [1.13, 2.83, 6.76], [3.39, 1.68, 7.44], [3.38, 3.96, 8.75], [1.13, 2.82, 9.44], [3.38, 1.68, 12.78], [5.66, 5.1, 10.59], [1.13, 0.62, 14.11], [3.38, 1.68, 15.42], [3.39, 3.94, 16.8], [1.13, 0.59, 17.4], [1.13, 2.82, 18.76], [3.38, 3.96, 19.45], [3.39, 1.68, 20.76], [1.13, 2.83, 21.44], [1.13, 0.55, 22.73], [3.4, 1.7, 23.43], [3.4, 3.96, 24.62], [1.13, 0.56, 25.43], [5.66, 0.56, 2.77], [7.92, 3.96, 3.58], [7.92, 1.7, 4.77], [5.66, 0.55, 5.44], [5.66, 2.83, 6.74], [7.93, 1.68, 7.44], [7.93, 3.96, 8.75], [5.66, 2.82, 9.39], [5.66, 0.55, 10.57], [7.93, 3.94, 11.4], [7.94, 1.68, 12.78], [5.66, 0.5, 12.97], [5.66, 0.5, 15.23], [7.94, 1.68, 15.42], [7.93, 3.94, 16.8], [5.66, 0.55, 17.63], [5.66, 2.82, 18.81], [7.93, 3.96, 19.45], [7.93, 1.68, 20.76], [5.66, 2.83, 21.46], [5.66, 0.55, 22.76], [7.92, 1.7, 23.43], [7.92, 3.96, 24.62], [5.66, 0.56, 25.43], [5.66, 5.08, 2.77], [7.92, 8.47, 3.58], [7.92, 6.22, 4.77], [5.66, 5.07, 5.45], [5.66, 7.36, 6.75], [7.92, 6.2, 7.44], [7.91, 8.48, 8.76], [1.13, 0.59, 10.8], [5.66, 7.36, 9.44], [7.89, 8.48, 11.44], [7.9, 6.23, 12.72], [5.66, 4.98, 12.97], [5.66, 4.98, 15.23], [7.9, 6.23, 15.48], [7.89, 8.48, 16.76], [5.66, 5.1, 17.61], [5.66, 7.36, 18.76], [7.91, 8.48, 19.45], [7.92, 6.2, 20.76], [5.66, 7.36, 21.45], [5.66, 5.07, 22.75], [7.92, 6.22, 23.43], [7.92, 8.47, 24.62], [5.66, 5.08, 25.43], [10.19, 5.08, 2.77], [12.45, 8.47, 3.58], [12.45, 6.22, 4.77], [10.19, 5.07, 5.46], [10.19, 7.35, 6.74], [12.45, 6.2, 7.44], [12.46, 8.48, 8.76], [10.19, 7.3, 9.37], [10.19, 5.07, 10.76], [12.48, 8.48, 11.44], [12.47, 6.23, 12.72], [3.39, 3.94, 11.4], [10.18, 6.4, 14.1], [12.47, 6.23, 15.48], [12.48, 8.48, 16.76], [10.19, 5.08, 17.44], [10.19, 7.3, 18.83], [12.46, 8.48, 19.45], [12.45, 6.2, 20.76], [10.19, 7.35, 21.46], [10.19, 5.07, 22.74], [12.45, 6.22, 23.43], [12.45, 8.47, 24.62], [10.19, 5.08, 25.43], [10.19, 4.13, 14.1]], "top_of_the_easiest_route_A": [[1.13, 0.52, 0.0], [5.66, 0.52, 0.0], [5.66, 5.03, 0.0], [10.19, 5.03, 0.0], [3.4, 4.01, 1.13], [1.13, 2.73, 1.34], [1.13, 2.73, 26.86], [3.4, 4.01, 27.07], [7.92, 4.01, 1.13], [5.66, 2.73, 1.34], [5.66, 2.73, 26.86], [7.92, 4.01, 27.07], [7.92, 8.53, 1.13], [5.66, 7.25, 1.34], [5.66, 7.25, 26.86], [7.92, 8.53, 27.07], [12.45, 8.53, 1.13], [10.19, 7.25, 1.34], [10.19, 7.25, 26.86], [12.45, 8.53, 27.07], [3.4, 1.69, 2.2], [1.13, 2.81, 4.09], [3.4, 3.94, 6.09], [1.13, 0.55, 8.02], [3.4, 1.67, 9.97], [1.19, 2.76, 11.92], [3.39, 4.02, 14.03], [1.07, 2.86, 16.32], [3.4, 1.7, 18.26], [1.12, 0.57, 20.19], [3.4, 3.96, 22.12], [1.13, 2.83, 24.11], [3.4, 1.7, 26.0], [7.92, 1.69, 2.2], [5.66, 2.81, 4.09], [7.92, 3.94, 6.09], [5.66, 0.55, 8.02], [7.92, 1.68, 10.03], [5.6, 2.76, 11.92], [7.92, 3.98, 14.09], [5.72, 2.86, 16.32], [7.92, 1.69, 18.21], [5.66, 0.57, 20.19], [7.92, 3.96, 22.11], [5.66, 2.83, 24.11], [7.92, 1.7, 26.0], [7.92, 6.21, 2.2], [5.66, 7.33, 4.09], [7.92, 8.46, 6.09], [5.66, 5.06, 8.02], [7.92, 6.18, 10.0], [5.66, 7.3, 11.89], [7.92, 8.47, 14.01], [5.66, 7.36, 16.28], [7.92, 6.24, 18.19], [5.66, 5.1, 20.19], [7.92, 8.48, 22.11], [5.66, 7.34, 24.11], [7.92, 6.21, 26.0], [12.45, 6.21, 2.2], [10.19, 7.33, 4.09], [12.45, 8.46, 6.09], [10.18, 5.06, 8.02], [12.45, 6.2, 9.99], [10.18, 7.3, 11.89], [12.45, 8.47, 14.07], [10.19, 7.36, 16.28], [12.45, 6.21, 18.18], [10.18, 5.1, 20.19], [12.45, 8.48, 22.11], [10.19, 7.34, 24.11], [12.45, 6.21, 26.0], [1.13, 0.55, 2.75], [3.4, 3.95, 3.56], [3.4, 1.69, 4.75], [1.13, 0.54, 5.42], [1.13, 2.82, 6.71], [3.4, 1.67, 7.41], [3.4, 3.94, 8.68], [1.13, 2.79, 9.38], [1.15, 0.54, 10.59], [3.39, 3.97, 11.29], [1.0, 0.4, 13.08], [1.54, 0.63, 15.31], [3.4, 3.84, 16.75], [1.11, 0.59, 17.64], [1.14, 2.83, 18.84], [3.4, 3.98, 19.48], [3.4, 1.7, 20.79], [1.13, 2.84, 21.49], [1.13, 0.56, 22.78], [3.4, 1.71, 23.45], [3.4, 3.96, 24.64], [1.13, 0.56, 25.45], [5.66, 0.55, 2.75], [7.92, 3.95, 3.56], [7.92, 1.69, 4.75], [5.66, 0.54, 5.42], [5.66, 2.82, 6.71], [7.92, 1.67, 7.41], [7.92, 3.93, 8.69], [5.66, 2.79, 9.38], [5.64, 0.54, 10.59], [7.92, 3.92, 11.39], [7.92, 1.76, 12.82], [5.79, 0.4, 13.08], [5.27, 0.62, 15.31], [7.92, 1.74, 15.47], [7.92, 3.96, 16.86], [5.68, 0.59, 17.64], [5.65, 2.83, 18.84], [7.92, 3.98, 19.5], [7.92, 1.69, 20.8], [5.66, 2.84, 21.49], [5.66, 0.56, 22.78], [7.92, 1.71, 23.45], [7.92, 3.96, 24.64], [5.66, 0.56, 25.45], [5.66, 5.07, 2.75], [7.92, 8.47, 3.56], [7.92, 6.21, 4.75], [5.66, 5.06, 5.42], [5.66, 7.33, 6.71], [7.92, 6.18, 7.4], [7.92, 8.46, 8.68], [5.66, 7.32, 9.36], [5.66, 5.05, 10.55], [7.92, 8.4, 11.29], [7.92, 6.27, 12.78], [5.66, 4.99, 12.98], [5.64, 5.03, 15.24], [7.92, 6.31, 15.44], [7.92, 8.52, 16.82], [5.65, 5.09, 17.64], [5.66, 7.35, 18.82], [7.92, 8.49, 19.5], [7.92, 6.22, 20.8], [5.66, 7.36, 21.48], [5.66, 5.08, 22.78], [7.92, 6.23, 23.45], [7.92, 8.48, 24.64], [5.66, 5.08, 25.45], [10.19, 5.07, 2.75], [12.45, 8.47, 3.56], [12.45, 6.21, 4.75], [10.19, 5.06, 5.42], [10.19, 7.33, 6.71], [12.45, 6.19, 7.4], [12.45, 8.47, 8.7], [10.19, 7.32, 9.36], [10.18, 5.05, 10.55], [12.45, 8.44, 11.36], [12.45, 6.27, 12.78], [10.19, 4.99, 12.98], [10.21, 5.03, 15.24], [12.45, 6.3, 15.45], [12.45, 8.51, 16.77], [10.2, 5.09, 17.64], [10.19, 7.35, 18.82], [12.45, 8.49, 19.49], [12.45, 6.21, 20.79], [10.19, 7.36, 21.48], [10.19, 5.08, 22.78], [12.45, 6.22, 23.45], [12.45, 8.48, 24.64], [10.19, 5.08, 25.45], [3.4, 1.85, 12.97]]}, "run_times": ["search for forms and paths on the learned potential PET-MAD, 2 runs (167 atoms): 37 to 1,959 s each on 16 vCPUs (AMD EPYC, AMD EPYC 9755).", "r²SCAN relaxations of forms, paths and saddles in the DFT code, 51 runs (80 to 167 atoms): 75 to 4,460 s each on 8 vCPUs (AMD EPYC, AMD EPYC 9755, Intel Xeon, Intel Xeon 6975P-C).", "search for forms and paths on the learned potential PET-MAD, 15 runs (80 to 167 atoms): 2 to 1,249 s each on 8 vCPUs (AMD EPYC, AMD EPYC 9755, Intel Xeon).", "r²SCAN relaxations of forms, paths and saddles in the DFT code, 3 runs (167 atoms): 10 to 19 s each on one H100.", "force constants on the learned potential PET-MAD, from which DFT's optimiser starts (167 atoms): 74 s on 8 vCPUs (AMD EPYC 9755).", "r²SCAN single point, with a search for lower electronic states, in the DFT code, 13 runs (167 atoms): 41 to 73 s each on one H100.", "PBEsol stresses of the perfect crystal, for its lattice, in the DFT code (3 atoms): 20 s on 16 vCPUs (AMD EPYC).", "PBEsol single point, with a search for lower electronic states, in the DFT code, 4 runs (167 atoms): 22 to 27 s each on one H100.", "RPBE stresses of the perfect crystal, for its lattice, in the DFT code (3 atoms): 19 s on 16 vCPUs (AMD EPYC).", "RPBE single point, with a search for lower electronic states, in the DFT code, 4 runs (167 atoms): 21 to 35 s each on one H100.", "r²SCAN single point, with a search for lower electronic states, in the DFT code (168 atoms): 41 s on one H200.", "PBEsol single point, with a search for lower electronic states, in the DFT code (168 atoms): 19 s on one H200.", "RPBE single point, with a search for lower electronic states, in the DFT code (168 atoms): 21 s on one H200.", "r²SCAN single point, with a search for lower electronic states, in the DFT code, 6 runs (80 to 81 atoms): 231 to 630 s each on 8 vCPUs (AMD EPYC, AMD EPYC 9755, Intel Xeon).", "PBEsol single point, with a search for lower electronic states, in the DFT code, 4 runs (80 to 81 atoms): 78 to 142 s each on 8 vCPUs (AMD EPYC, AMD EPYC 9755).", "RPBE single point, with a search for lower electronic states, in the DFT code, 4 runs (80 to 81 atoms): 99 to 196 s each on 8 vCPUs (AMD EPYC, AMD EPYC 9755)."]}